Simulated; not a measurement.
{"material": "I-43m Li₃NbO₄(100) on P2₁3 ZrOS(100)", "family": "junctions of semiconductors and insulators", "design": {"substrate": "ZrOS", "film": "Li3NbO4", "fit": 1}, "method": "One abrupt interface between two stoichiometric slabs in vacuum, at 0 K, with the film strained to the substrate. Indices are on the axes of each space group's standard setting. Each crystal was relaxed beforehand in r²SCAN+rVV10 in VASP. The learned potential PET-MAD ranked its faces and endings, and with D3 chose the arrangement, and but for magnetic metals and some other magnets set the film's thinning and inner displacements and each slab's far face, which DFT holds as they are. r²SCAN+rVV10 in our DFT code (PAW, 480 eV, dipole correction) relaxed up to 6 Å on each side of the interface, and the same atoms of each slab alone, for up to three pairs of endings. The values are those of the pair with the highest work of separation less the cost of its two cuts, which is the potential's less what the bare slabs gain in DFT. Band edges are those of the unstrained bulk crystals in HSE06, plus any spin–orbit shift from r²SCAN in VASP, lined up by the atoms' potentials in each slab's middle, and followed to the interface along any field there.", "check_against_measurements": {"summary": "The valence offsets were compared with published measurements on 103 pairs, whatever face was measured, and the conduction offsets on 40, many of them derived from measured gaps. They were 0.91 and 0.93 eV off (root mean square). Half of the valence offsets were within 0.38 eV, but 19 missed by over 1 eV, and the worst by 3.9 eV. Sorted afterwards, those with a face that is said to be made neutral by a partly filled plane, or with a warning of a field, did no better than predicting no change, and those with a gap of over 6 eV were about 1.2 eV off. The work and the dipole are unchecked. About a fifth of the library was added after this comparison: most of its magnets, ordered alloys and semimetals, every crystal of over 24 atoms, and those with Pr, Nd or a noble gas.", "properties": {"valence offset": {"bar": "missed, with a mean error in a change of 0.92 eV, against a bar of 0.35 and 1.76 for predicting no change", "least_change_taken_as_resolved": "0.95 eV"}, "conduction offset": {"bar": "missed, with a mean error in a change of 0.70 eV, against a bar of 0.35 and 1.42 for predicting no change", "least_change_taken_as_resolved": "0.95 eV"}}}, "warnings": ["Only those faces of Li₃NbO₄ that have small cells were tried, so it may have one of lower energy.", "Nothing tests how far the two crystals would react in time, or whether this interface could be grown. Other faces, endings or oxygen contents can give very different values."], "substrate": {"formula": "ZrOS", "space_group": "P2_13", "lattice_lengths_A": [5.708, 5.708, 5.708], "face": "(100)", "cells_in_the_ending": 1, "outer_planes_before_relaxing": "Zr, OS at 0.5 Å, OS at 1.5 Å, Zr at 2.0 Å", "on_the_relaxed_bare_face": "each element's outermost atom lies at a depth of 0.0 Å for Zr, 0.0 Å for O and 0.2 Å for S", "hse06_gap_eV": 3.48, "r2scan_rvv10_gap_without_spin_orbit_coupling_eV": 2.82, "spin_orbit_coupling_included": true, "bare_ionisation_energy_eV": 5.46, "bare_electron_affinity_eV": 1.98}, "film": {"formula": "Li3NbO4", "space_group": "I-43m", "lattice_lengths_A": [8.359, 8.359, 8.359], "face": "(100)", "cells_in_the_ending": 1, "outer_planes_before_relaxing": "Li₆Nb₂O₈, Li₆Nb₂O₈ at 2.3 Å", "on_the_relaxed_bare_face": "each element's outermost atom lies at a depth of 0.0 Å for O, 0.1 Å for Li and 0.4 Å for Nb", "note": "The lattice lengths are the unstrained crystal's, and the bare levels the strained film's.", "hse06_gap_eV": 5.48, "r2scan_rvv10_gap_without_spin_orbit_coupling_eV": 4.44, "spin_orbit_coupling_included": true, "bare_ionisation_energy_eV": 7.16, "bare_electron_affinity_eV": 1.68}, "fit": "1 cell of Li₃NbO₄(100) on 2 of ZrOS(100), with [001] along [011], in 65.2 Å² and 244 atoms; the film is strained by −3.4% and −3.4% in the plane and +3.8% along its normal", "values": {"valence_offset_eV": -1.91, "conduction_offset_eV": 0.09, "work_of_separation_J_per_m2": 1.49, "shortest_distance_across_A": 1.95, "interface_dipole_eV": -0.21, "alignment": "between types I and II, as the two conduction edges are nearly level"}, "standard_errors": {}, "definitions": {"valence_offset_eV": "The film's valence edge less the substrate's.", "conduction_offset_eV": "The film's conduction edge less the substrate's.", "work_of_separation_J_per_m2": "The energy to part the interface into two relaxed slabs, with the film still strained.", "shortest_distance_across_A": "The shortest distance between an atom of the substrate and one of the film.", "interface_dipole_eV": "How far joining raises the film's levels against the substrate's, from where a common vacuum level puts them."}, "search": ["the learned potential PET-MAD, with D3's dispersion, relaxed 48 placings of 3 pairs of endings, and has a work of separation of 1.58 J/m² for this one", "ZrOS ends, before relaxing and in one cell of its face, in Zr, OS at 0.5 Å, OS at 1.5 Å, Zr at 2.0 Å", "Li₃NbO₄ ends, before relaxing and in one cell of its face, in Li₆Nb₂O₈, Li₆Nb₂O₈ at 2.3 Å"], "other_endings": ["in the same DFT with ZrOS ending in OS, Zr at 0.5 Å, Zr at 1.4 Å, OS at 1.9 Å, which ranks 0.14 J/m² behind: valence offset −1.24 eV, conduction offset +0.76 eV, dipole −0.98 eV and work of separation 1.23 J/m², with a bare ionisation energy of 6.90 eV for ZrOS and Li–O nearest across (its joined cell's furthest atom, of O, moved 0.82 Å)", "in the same DFT with ZrOS ending in S, O at 1.0 Å, Zr at 1.5 Å, Zr at 2.3 Å, which ranks 1.08 J/m² behind: valence offset +0.22 eV, conduction offset +2.22 eV, dipole −0.12 eV and work of separation 0.28 J/m², with a bare ionisation energy of 7.50 eV for ZrOS and Li–S nearest across (its joined cell's furthest atom, of Zr, moved 1.39 Å; less sure, for a rearranged joined cell and a rearranged bare slab)"], "bonding": "shortest distance across 1.95 Å (Li–O, the film's atom first); contacts within 1.17 times their covalent radii and 0.7 Å of both atoms' shortest: Li–O 1.5 per nm² at 1.95 Å, O–Zr 3.1 per nm² at 2.03–2.04 Å, Nb–O 1.5 per nm² at 2.23 Å", "structure": {"cell_A": [[5.708, 5.708, 0.0], [-5.708, 5.708, 0.0], [0.0, 0.0, 53.76]], "symbols": "Zr O S S O Zr Zr O S S O Zr Zr O S S O Zr Zr O S S O Zr Zr O S S O Zr Zr O S S O Zr Zr O S S O Zr Zr O S S O Zr Zr O S S O Zr Zr O S S O Zr Zr O S S O Zr Zr O S S O Zr Zr O S S O Zr Zr O S S O Zr Li Li O O Li Li Li Li O O O O O O Nb Nb Nb Nb O O O O O O Li Li Li Li O O Li Li Li Li O O Li Li Li Li O O O O O O Nb Nb Nb Nb O O O O O O Li Li Li Li O O Li Li Li Li O O Li Li Li Li O O O O O O Nb Nb Nb Nb O O O O O O Li Li Li Li O O Li Li Li Li O O Li Li Li Li O O O O O O Nb Nb Nb Nb O O O O O O Li Li Li Li O O Li Li Li Li O O Li Li Li Li O O O O O O Nb Nb Nb Nb O O O O O O Li Li Li Li O O Li Li", "substrate_atoms": 84, "positions_from_the_learned_potential_A": [[-0.85, 7.12, 6.84], [-4.87, 6.28, 6.67], [3.43, 5.13, 6.77], [0.43, 3.29, 7.78], [-2.41, 8.04, 7.82], [-3.82, 6.67, 8.31], [-1.81, 9.56, 9.08], [2.34, 5.13, 9.61], [-0.5, 6.21, 9.53], [-3.32, 8.07, 10.63], [-0.54, 9.12, 10.68], [1.05, 4.66, 11.15], [-1.02, 7.54, 11.93], [0.54, 0.54, 12.42], [3.33, 5.24, 12.48], [0.47, 3.33, 13.43], [-2.31, 8.02, 13.5], [-3.88, 6.73, 13.98], [3.88, 3.88, 14.79], [2.31, 5.17, 15.27], [-0.47, 6.18, 15.34], [2.38, 2.38, 16.28], [-0.54, 9.1, 16.35], [1.02, 4.69, 16.83], [-1.02, 7.54, 17.64], [0.54, 0.54, 18.12], [3.33, 5.24, 18.19], [0.47, 3.33, 19.14], [-2.31, 8.02, 19.21], [-3.88, 6.73, 19.69], [-1.81, 9.6, 20.49], [2.32, 5.16, 20.96], [-0.47, 6.18, 21.0], [-3.33, 8.07, 22.01], [-0.52, 9.12, 22.02], [1.03, 4.69, 22.51], [-1.05, 7.59, 23.34], [0.41, 0.52, 23.84], [3.29, 5.26, 23.88], [0.62, 3.38, 24.79], [-2.11, 8.02, 24.99], [-3.75, 6.96, 24.99], [-0.85, 1.41, 6.84], [0.84, 6.28, 6.67], [-2.28, 5.13, 6.77], [0.43, 9.0, 7.78], [3.29, 8.04, 7.82], [1.88, 6.67, 8.31], [-1.81, 3.85, 9.08], [-3.37, 5.13, 9.61], [-0.5, 0.5, 9.53], [2.39, 8.07, 10.63], [-0.54, 3.42, 10.68], [-4.66, 4.66, 11.15], [-1.02, 1.83, 11.93], [0.54, 6.25, 12.42], [-2.38, 5.24, 12.48], [0.47, 9.03, 13.43], [-2.31, 2.31, 13.5], [1.83, 6.73, 13.98], [-1.83, 3.88, 14.79], [-3.39, 5.17, 15.27], [5.24, 6.18, 15.34], [2.38, 8.09, 16.28], [-0.54, 3.39, 16.35], [-4.69, 4.69, 16.83], [-1.02, 1.83, 17.64], [0.54, 6.25, 18.12], [-2.38, 5.24, 18.19], [0.47, 9.03, 19.14], [-2.31, 2.31, 19.21], [1.83, 6.73, 19.69], [-1.81, 3.89, 20.49], [-3.39, 5.15, 20.96], [-0.46, 0.5, 21.03], [2.38, 8.07, 22.07], [-0.53, 3.41, 22.05], [-4.68, 4.71, 22.54], [-1.0, 1.91, 23.4], [0.38, 6.2, 23.8], [-2.42, 5.21, 23.93], [0.54, 9.1, 24.79], [-2.06, 2.24, 25.16], [1.9, 7.02, 24.89], [-0.75, 3.64, 47.04], [-3.58, 3.64, 47.04], [-2.16, 8.06, 47.08], [3.54, 4.92, 47.09], [2.02, 6.54, 47.01], [-0.64, 6.45, 47.0], [-0.64, 0.83, 47.01], [-3.69, 6.44, 47.01], [0.61, 7.98, 47.04], [0.77, 5.02, 47.04], [0.77, 2.27, 47.04], [0.61, 10.73, 47.04], [-2.16, 2.22, 46.76], [-2.17, 5.06, 46.76], [2.0, 3.64, 46.7], [-0.62, 9.35, 46.7], [-2.16, 5.25, 44.91], [3.55, 7.73, 44.91], [-0.72, 9.35, 44.84], [2.1, 3.64, 44.84], [-3.56, 6.47, 44.7], [-0.76, 0.81, 44.7], [2.15, 6.52, 44.7], [-0.77, 6.47, 44.7], [0.75, 2.1, 44.64], [-5.08, 5.18, 44.64], [0.75, 5.17, 44.65], [0.63, 7.81, 44.65], [-0.82, 3.64, 44.61], [-3.51, 3.64, 44.61], [-2.16, 7.96, 44.48], [3.54, 5.03, 44.48], [-0.77, 9.34, 42.77], [2.15, 3.64, 42.77], [-2.16, 2.3, 42.69], [-2.16, 4.98, 42.69], [-3.69, 6.55, 42.64], [-0.63, 0.73, 42.64], [-0.63, 6.55, 42.64], [2.02, 6.43, 42.64], [0.66, 2.25, 42.59], [-4.99, 5.03, 42.59], [0.72, 7.96, 42.59], [0.66, 5.03, 42.59], [-2.16, 7.94, 42.44], [3.55, 5.05, 42.45], [1.94, 9.35, 42.4], [-0.56, 3.64, 42.4], [3.55, 5.24, 40.58], [-2.16, 7.74, 40.57], [-0.75, 3.64, 40.53], [-3.57, 3.64, 40.53], [2.16, 6.46, 40.38], [-0.77, 6.53, 40.38], [-3.56, 6.53, 40.38], [4.94, 6.46, 40.37], [0.76, 7.81, 40.34], [0.63, 5.17, 40.34], [-4.95, 5.17, 40.34], [0.62, 2.11, 40.34], [-0.82, 9.34, 40.27], [2.2, 3.65, 40.27], [-2.16, 2.25, 40.19], [-2.16, 5.02, 40.19], [-0.77, 3.64, 38.45], [-3.55, 3.64, 38.45], [-2.17, 8.0, 38.37], [3.55, 4.98, 38.37], [2.02, 6.56, 38.3], [-0.63, 6.42, 38.3], [-0.63, 0.85, 38.3], [-3.7, 6.43, 38.3], [0.66, 7.95, 38.26], [0.73, 5.03, 38.26], [0.72, 2.25, 38.26], [0.66, 10.74, 38.26], [-2.16, 2.23, 38.11], [-2.16, 5.05, 38.11], [1.94, 3.64, 38.06], [-0.56, 9.35, 38.06], [-2.16, 5.24, 36.24], [3.55, 7.74, 36.24], [-0.75, 9.35, 36.19], [2.14, 3.64, 36.19], [-3.55, 6.46, 36.04], [-0.77, 0.82, 36.04], [2.15, 6.53, 36.04], [-0.77, 6.46, 36.04], [0.76, 2.1, 36.0], [-5.08, 5.17, 36.0], [0.76, 5.17, 36.0], [0.62, 7.82, 36.0], [-0.82, 3.63, 35.94], [-3.51, 3.65, 35.94], [-2.16, 7.96, 35.85], [3.55, 5.02, 35.85], [-0.77, 9.34, 34.11], [2.16, 3.64, 34.11], [-2.17, 2.3, 34.03], [-2.16, 4.98, 34.03], [-3.69, 6.56, 33.96], [-0.63, 0.71, 33.96], [-0.63, 6.56, 33.96], [2.01, 6.43, 33.96], [0.66, 2.25, 33.93], [-4.98, 5.03, 33.93], [0.72, 7.96, 33.93], [0.66, 5.03, 33.92], [-2.16, 7.94, 33.77], [3.55, 5.05, 33.77], [1.94, 9.35, 33.73], [-0.56, 3.64, 33.73], [3.55, 5.24, 31.91], [-2.16, 7.74, 31.91], [-0.76, 3.63, 31.84], [-3.57, 3.63, 31.85], [2.15, 6.47, 31.71], [-0.77, 6.52, 31.7], [-3.56, 6.52, 31.72], [4.93, 6.47, 31.69], [0.75, 7.82, 31.68], [0.63, 5.16, 31.66], [-4.95, 5.16, 31.68], [0.63, 2.13, 31.65], [-0.81, 9.35, 31.62], [2.2, 3.64, 31.61], [-2.17, 2.25, 31.59], [-2.17, 5.02, 31.57], [-0.77, 3.6, 29.74], [-3.53, 3.59, 29.64], [-2.16, 8.0, 29.73], [3.55, 4.99, 29.73], [2.03, 6.56, 29.72], [-0.63, 6.43, 29.66], [-0.67, 0.83, 29.61], [-3.71, 6.44, 29.78], [0.67, 7.93, 29.55], [0.73, 5.04, 29.59], [0.74, 2.24, 29.54], [-5.03, 5.04, 29.6], [3.52, 7.82, 29.28], [-2.2, 5.14, 29.4], [1.98, 3.67, 29.37], [-0.55, 9.36, 29.43], [-2.15, 5.14, 27.56], [-2.06, 2.07, 27.39], [-0.76, 9.34, 27.59], [2.17, 3.63, 27.53], [-3.61, 6.4, 26.95], [-0.72, 0.81, 27.24], [2.07, 6.6, 26.87], [-0.78, 6.38, 27.24], [0.74, 2.12, 27.54], [0.61, 10.67, 27.16], [0.69, 4.95, 27.1], [0.59, 7.85, 27.47], [-0.85, 3.65, 27.4], [-3.45, 3.65, 27.35], [-1.92, 7.99, 26.95], [3.61, 4.73, 26.58]], "relaxed_positions_A": [[-0.85, 7.12, 6.84], [-4.87, 6.28, 6.67], [3.43, 5.13, 6.77], [0.43, 3.29, 7.78], [-2.41, 8.04, 7.82], [-3.82, 6.67, 8.31], [-1.81, 9.56, 9.08], [2.34, 5.13, 9.61], [-0.5, 6.21, 9.53], [-3.32, 8.07, 10.63], [-0.54, 9.12, 10.68], [1.05, 4.66, 11.15], [-1.02, 7.54, 11.93], [0.54, 0.54, 12.42], [3.33, 5.24, 12.48], [0.47, 3.33, 13.43], [-2.31, 8.02, 13.5], [-3.88, 6.73, 13.98], [3.88, 3.88, 14.79], [2.31, 5.17, 15.27], [-0.47, 6.18, 15.34], [2.38, 2.38, 16.28], [-0.54, 9.1, 16.35], [1.02, 4.69, 16.83], [-1.02, 7.54, 17.64], [0.54, 0.54, 18.12], [3.33, 5.24, 18.19], [0.47, 3.33, 19.14], [-2.31, 8.02, 19.21], [-3.88, 6.73, 19.69], [-1.82, 9.6, 20.48], [2.32, 5.16, 20.96], [-0.47, 6.18, 21.0], [-3.34, 8.08, 22.01], [-0.53, 9.12, 22.02], [1.03, 4.7, 22.52], [-1.04, 7.6, 23.34], [0.43, 0.53, 23.81], [3.29, 5.26, 23.91], [0.62, 3.38, 24.81], [-2.11, 8.01, 24.99], [-3.75, 6.95, 24.98], [-0.85, 1.41, 6.84], [0.84, 6.28, 6.67], [-2.28, 5.13, 6.77], [0.43, 9.0, 7.78], [3.29, 8.04, 7.82], [1.88, 6.67, 8.31], [-1.81, 3.85, 9.08], [-3.37, 5.13, 9.61], [-0.5, 0.5, 9.53], [2.39, 8.07, 10.63], [-0.54, 3.42, 10.68], [-4.66, 4.66, 11.15], [-1.02, 1.83, 11.93], [0.54, 6.25, 12.42], [-2.38, 5.24, 12.48], [0.47, 9.03, 13.43], [-2.31, 2.31, 13.5], [1.83, 6.73, 13.98], [-1.83, 3.88, 14.79], [-3.39, 5.17, 15.27], [5.24, 6.18, 15.34], [2.38, 8.09, 16.28], [-0.54, 3.39, 16.35], [-4.69, 4.69, 16.83], [-1.02, 1.83, 17.64], [0.54, 6.25, 18.12], [-2.38, 5.24, 18.19], [0.47, 9.03, 19.14], [-2.31, 2.31, 19.21], [1.83, 6.73, 19.69], [-1.81, 3.88, 20.5], [-3.39, 5.15, 20.95], [-0.47, 0.5, 21.03], [2.38, 8.08, 22.08], [-0.53, 3.41, 22.05], [-4.69, 4.71, 22.52], [-1.0, 1.92, 23.42], [0.4, 6.22, 23.8], [-2.41, 5.21, 23.9], [0.54, 9.12, 24.8], [-2.06, 2.26, 25.18], [1.91, 7.04, 24.89], [-0.75, 3.64, 47.09], [-3.58, 3.63, 47.09], [-2.16, 8.06, 47.13], [3.54, 4.92, 47.14], [2.03, 6.53, 47.06], [-0.64, 6.44, 47.05], [-0.64, 0.83, 47.06], [-3.69, 6.44, 47.06], [0.61, 7.97, 47.08], [0.77, 5.01, 47.08], [0.77, 2.26, 47.09], [0.61, 10.72, 47.09], [-2.16, 2.21, 46.81], [-2.16, 5.06, 46.81], [2.0, 3.64, 46.75], [-0.62, 9.34, 46.75], [-2.16, 5.25, 44.96], [3.55, 7.73, 44.96], [-0.72, 9.35, 44.88], [2.11, 3.63, 44.88], [-3.56, 6.46, 44.75], [-0.76, 0.81, 44.75], [2.15, 6.51, 44.75], [-0.76, 6.46, 44.75], [0.75, 2.1, 44.69], [-5.08, 5.17, 44.69], [0.75, 5.17, 44.69], [0.63, 7.8, 44.7], [-0.82, 3.64, 44.65], [-3.51, 3.63, 44.65], [-2.16, 7.95, 44.53], [3.54, 5.02, 44.53], [-0.76, 9.34, 42.81], [2.15, 3.63, 42.81], [-2.16, 2.29, 42.74], [-2.16, 4.98, 42.74], [-3.69, 6.55, 42.68], [-0.63, 0.72, 42.69], [-0.63, 6.54, 42.69], [2.02, 6.43, 42.69], [0.66, 2.24, 42.64], [-4.99, 5.03, 42.64], [0.72, 7.95, 42.64], [0.66, 5.03, 42.64], [-2.16, 7.93, 42.49], [3.55, 5.05, 42.49], [1.94, 9.34, 42.45], [-0.56, 3.63, 42.45], [3.55, 5.24, 40.62], [-2.16, 7.74, 40.62], [-0.75, 3.63, 40.58], [-3.57, 3.64, 40.58], [2.16, 6.46, 40.42], [-0.77, 6.52, 40.42], [-3.56, 6.52, 40.42], [4.94, 6.45, 40.42], [0.76, 7.81, 40.39], [0.63, 5.17, 40.39], [-4.95, 5.16, 40.39], [0.62, 2.11, 40.39], [-0.82, 9.34, 40.32], [2.2, 3.64, 40.32], [-2.16, 2.25, 40.23], [-2.16, 5.02, 40.24], [-0.77, 3.63, 38.5], [-3.55, 3.64, 38.5], [-2.17, 8.0, 38.42], [3.55, 4.98, 38.41], [2.02, 6.56, 38.35], [-0.63, 6.42, 38.35], [-0.63, 0.84, 38.35], [-3.69, 6.42, 38.35], [0.66, 7.95, 38.31], [0.73, 5.03, 38.31], [0.72, 2.24, 38.31], [0.66, 10.73, 38.31], [-2.16, 2.22, 38.16], [-2.16, 5.05, 38.16], [1.94, 3.63, 38.11], [-0.56, 9.34, 38.11], [-2.16, 5.24, 36.29], [3.55, 7.74, 36.28], [-0.75, 9.34, 36.24], [2.14, 3.64, 36.24], [-3.55, 6.46, 36.09], [-0.77, 0.81, 36.09], [2.15, 6.52, 36.09], [-0.77, 6.45, 36.08], [0.76, 2.1, 36.05], [-5.08, 5.17, 36.05], [0.76, 5.16, 36.05], [0.62, 7.81, 36.05], [-0.82, 3.63, 35.98], [-3.51, 3.64, 35.98], [-2.16, 7.95, 35.9], [3.55, 5.02, 35.9], [-0.77, 9.34, 34.16], [2.16, 3.64, 34.16], [-2.17, 2.29, 34.08], [-2.16, 4.98, 34.08], [-3.69, 6.56, 34.01], [-0.63, 0.71, 34.01], [-0.63, 6.55, 34.01], [2.01, 6.42, 34.01], [0.66, 2.24, 33.97], [-4.98, 5.03, 33.97], [0.72, 7.95, 33.97], [0.66, 5.03, 33.97], [-2.16, 7.93, 33.82], [3.55, 5.05, 33.82], [1.94, 9.34, 33.77], [-0.56, 3.63, 33.78], [3.54, 5.24, 31.95], [-2.16, 7.74, 31.95], [-0.76, 3.63, 31.89], [-3.57, 3.63, 31.9], [2.15, 6.46, 31.75], [-0.77, 6.52, 31.74], [-3.56, 6.52, 31.76], [4.93, 6.46, 31.73], [0.76, 7.82, 31.7], [0.62, 5.15, 31.69], [-4.95, 5.15, 31.71], [0.62, 2.12, 31.69], [-0.81, 9.34, 31.66], [2.2, 3.64, 31.66], [-2.17, 2.25, 31.57], [-2.17, 5.01, 31.57], [-0.76, 3.59, 29.73], [-3.54, 3.58, 29.62], [-2.16, 7.99, 29.77], [3.55, 4.99, 29.77], [2.03, 6.56, 29.75], [-0.63, 6.43, 29.67], [-0.67, 0.83, 29.62], [-3.72, 6.43, 29.82], [0.66, 7.93, 29.59], [0.73, 5.03, 29.63], [0.75, 2.23, 29.57], [-5.04, 5.03, 29.64], [3.52, 7.81, 29.3], [-2.2, 5.13, 29.44], [1.98, 3.66, 29.4], [-0.56, 9.36, 29.46], [-2.15, 5.14, 27.6], [-2.06, 2.06, 27.4], [-0.76, 9.33, 27.62], [2.17, 3.62, 27.56], [-3.6, 6.38, 26.94], [-0.74, 0.79, 27.26], [2.06, 6.61, 26.87], [-0.79, 6.38, 27.28], [0.75, 2.12, 27.55], [0.61, 10.64, 27.15], [0.69, 4.94, 27.1], [0.59, 7.83, 27.5], [-0.86, 3.65, 27.43], [-3.45, 3.65, 27.4], [-1.92, 7.99, 26.93], [3.63, 4.74, 26.57]], "largest_force_eV_per_A": 0.027}, "run_times": ["structure search with the learned potential PET-MAD and D3 (244 atoms): 662 s on 16 vCPUs (AMD EPYC).", "r²SCAN+rVV10 potentials and edges of a bulk crystal in our DFT code, 2 runs (12 to 32 atoms): 5 to 9 s each on 16 vCPUs (AMD EPYC).", "HSE06 band edges of a bulk crystal in our DFT code (12 atoms): 12 s on 16 vCPUs (AMD EPYC).", "HSE06 band edges of a bulk crystal in our DFT code (32 atoms): 17 s on 60 vCPUs (AMD EPYC).", "r²SCAN+rVV10 relaxation of a slab in our DFT code, 7 runs (84 to 244 atoms): 44 to 753 s each on 16 vCPUs (AMD EPYC, Intel Xeon).", "r²SCAN+rVV10 single point of a slab in our DFT code, 3 runs (244 atoms): 323 to 393 s each on 60 vCPUs (Intel Xeon).", "r²SCAN+rVV10 single point of a slab in our DFT code, 4 runs (84 to 160 atoms): 90 to 131 s each on 16 vCPUs (Intel Xeon)."]}